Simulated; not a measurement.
{"material": "6H SiC(10-10) on P6₃mc AlN(10-10)", "family": "junctions of semiconductors and insulators", "design": {"substrate": "AlN", "film": "SiC 6H", "fit": 1}, "method": "One abrupt interface between two stoichiometric slabs in vacuum, at 0 K, with the film strained to the substrate. Indices are on the axes of each space group's standard setting. Each crystal was relaxed beforehand in r²SCAN+rVV10 in VASP. The learned potential PET-MAD ranked its faces and endings, and with D3 chose the arrangement, and but for magnetic metals and some other magnets set the film's thinning and inner displacements and each slab's far face, which DFT holds as they are. r²SCAN+rVV10 in our DFT code (PAW, 480 eV, dipole correction) relaxed up to 6 Å on each side of the interface, and the same atoms of each slab alone, for up to three pairs of endings. The values are those of the pair with the highest work of separation less the cost of its two cuts, which is the potential's less what the bare slabs gain in DFT. Band edges are those of the unstrained bulk crystals in HSE06, plus any spin–orbit shift from r²SCAN in VASP, lined up by the atoms' potentials in each slab's middle, and followed to the interface along any field there.", "check_against_measurements": {"summary": "The valence offsets were compared with published measurements on 103 pairs, whatever face was measured, and the conduction offsets on 40, many of them derived from measured gaps. They were 0.91 and 0.93 eV off (root mean square). Half of the valence offsets were within 0.38 eV, but 19 missed by over 1 eV, and the worst by 3.9 eV. Sorted afterwards, those with a face that is said to be made neutral by a partly filled plane, or with a warning of a field, did no better than predicting no change, and those with a gap of over 6 eV were about 1.2 eV off. The work and the dipole are unchecked. About a fifth of the library was added after this comparison: most of its magnets, ordered alloys and semimetals, every crystal of over 24 atoms, and those with Pr, Nd or a noble gas.", "properties": {"valence offset": {"bar": "missed, with a mean error in a change of 0.92 eV, against a bar of 0.35 and 1.76 for predicting no change", "least_change_taken_as_resolved": "0.95 eV"}, "conduction offset": {"bar": "missed, with a mean error in a change of 0.70 eV, against a bar of 0.35 and 1.42 for predicting no change", "least_change_taken_as_resolved": "0.95 eV"}}}, "warnings": ["Nothing tests how far the two crystals would react in time, or whether this interface could be grown. Other faces, endings or oxygen contents can give very different values."], "caution": "Some of these results are doubtful; see the notes after them.", "substrate": {"formula": "AlN", "space_group": "P6_3mc", "lattice_lengths_A": [3.102, 3.102, 4.972], "face": "(10-10)", "cells_in_the_ending": 1, "outer_planes_before_relaxing": "AlN, AlN at 0.9 Å, AlN at 2.7 Å", "on_the_relaxed_bare_face": "each element's outermost atom lies at a depth of 0.0 Å for N and 0.2 Å for Al", "hse06_gap_eV": 5.64, "r2scan_rvv10_gap_without_spin_orbit_coupling_eV": 4.88, "spin_orbit_coupling_included": false, "bare_ionisation_energy_eV": 6.85, "bare_electron_affinity_eV": 1.21}, "film": {"formula": "SiC", "space_group": "P6_3mc (6H)", "lattice_lengths_A": [3.074, 3.074, 15.086], "face": "(10-10)", "cells_in_the_ending": 1, "outer_planes_before_relaxing": "Si₂C₂, Si₂C₂ at 0.9 Å, Si₂C₂ at 1.8 Å, Si₂C₂ at 2.7 Å", "on_the_relaxed_bare_face": "each element's outermost atom lies at a depth of 0.0 Å for C and 0.0 Å for Si", "note": "The lattice lengths are the unstrained crystal's, and the bare levels the strained film's.", "hse06_gap_eV": 2.91, "r2scan_rvv10_gap_without_spin_orbit_coupling_eV": 2.36, "spin_orbit_coupling_included": false, "bare_ionisation_energy_eV": 6.8, "bare_electron_affinity_eV": 3.89}, "fit": "1 cell of SiC(10-10) on 3 of AlN(10-10), with [1-210] along [1-210], in 46.3 Å² and 168 atoms; the film is strained by +0.9% and −1.1% in the plane and +0.0% along its normal", "values": {"valence_offset_eV": 1.9, "conduction_offset_eV": -0.83, "work_of_separation_J_per_m2": 4.45, "shortest_distance_across_A": 1.76, "interface_dipole_eV": 1.85, "alignment": "straddling (type I), with the lower conduction edge in SiC and the higher valence edge in SiC"}, "standard_errors": {}, "definitions": {"valence_offset_eV": "The film's valence edge less the substrate's.", "conduction_offset_eV": "The film's conduction edge less the substrate's.", "work_of_separation_J_per_m2": "The energy to part the interface into two relaxed slabs, with the film still strained.", "shortest_distance_across_A": "The shortest distance between an atom of the substrate and one of the film.", "interface_dipole_eV": "How far joining raises the film's levels against the substrate's, from where a common vacuum level puts them."}, "search": ["the learned potential PET-MAD, with D3's dispersion, relaxed 48 placings of 3 pairs of endings, and has a work of separation of 4.59 J/m² for this one", "AlN ends, before relaxing and in one cell of its face, in AlN, AlN at 0.9 Å, AlN at 2.7 Å", "SiC ends, before relaxing and in one cell of its face, in Si₂C₂, Si₂C₂ at 0.9 Å, Si₂C₂ at 1.8 Å, Si₂C₂ at 2.7 Å"], "other_endings": ["in the same DFT with SiC ending in SiC, Si₂C₂ at 0.9 Å, Si₂C₂ at 1.8 Å, Si₂C₂ at 2.7 Å (the cut goes through a plane of Si₂C₂, and leaves it partly filled, with SiC), which ranks 1.06 J/m² behind: valence offset +1.80 eV, conduction offset −0.93 eV, dipole +1.30 eV and work of separation 2.97 J/m², with a bare ionisation energy of 6.35 eV for SiC and C–N nearest across (its joined cell's furthest atom, of N, moved 0.60 Å; less sure, for next to no gap in the joined cell and states deep in a bare slab's gap)", "in the same DFT with SiC ending in Si, SiC₂ at 0.9 Å, Si₂C₂ at 1.8 Å, Si₂C₂ at 2.7 Å (the cut goes through a plane of Si₂C₂, and leaves it partly filled, with Si), which ranks 1.21 J/m² behind: valence offset +1.51 eV, conduction offset −1.22 eV, dipole +0.83 eV and work of separation 3.08 J/m², with a bare ionisation energy of 6.18 eV for SiC and Si–N nearest across (its joined cell's furthest atom, of Al, moved 1.06 Å; less sure, for next to no gap in the joined cell and states deep in a bare slab's gap)"], "bonding": "shortest distance across 1.76 Å (Si–N, the film's atom first); contacts within 1.17 times their covalent radii and 0.7 Å of both atoms' shortest: Si–N 6.5 per nm² at 1.76–1.92 Å, C–Al 6.5 per nm² at 1.87–2.08 Å", "structure": {"cell_A": [[3.102, 0.0, 0.0], [0.0, 14.915, 0.0], [0.0, 0.0, 50.4]], "symbols": "Al N Al N Al N Al N Al N Al N Al N Al N Al N Al N Al N Al N Al N Al N Al N Al N Al N Al N Al N Al N Al N Al N Al N Al N Al N Al N Al N Al N Al N Al N Al N Al N Al N Al N Al N Al N Al N Al N Al N Al N Al N Al N Si Si C C Si Si C C Si Si C C Si Si C C Si Si C C Si Si C C Si Si C C Si Si C C Si Si C C Si Si C C Si Si C C Si Si C C Si Si C C Si Si C C Si Si C C Si Si C C Si Si C C Si Si C C Si Si C C Si Si C C Si Si C C", "substrate_atoms": 84, "positions_from_the_learned_potential_A": [[3.1, 4.84, 7.31], [3.1, 3.09, 7.12], [1.55, 2.5, 7.88], [1.55, 0.6, 7.95], [1.55, 4.95, 9.79], [1.55, 3.06, 9.76], [3.1, 2.49, 10.64], [3.1, 0.59, 10.64], [3.1, 4.96, 12.44], [3.1, 3.07, 12.44], [1.55, 2.48, 13.33], [1.55, 0.58, 13.33], [1.55, 4.96, 15.12], [1.55, 3.07, 15.12], [0.0, 2.48, 16.02], [0.0, 0.58, 16.02], [3.1, 4.96, 17.81], [3.1, 3.07, 17.81], [1.55, 2.48, 18.7], [1.55, 0.58, 18.7], [1.49, 4.95, 20.52], [1.48, 3.07, 20.53], [3.02, 2.53, 21.44], [0.01, 0.63, 21.42], [2.87, 4.96, 23.32], [2.88, 3.07, 23.29], [1.31, 2.6, 24.28], [1.61, 0.66, 24.18], [3.1, 9.81, 7.31], [3.1, 8.06, 7.12], [1.55, 7.48, 7.88], [1.55, 5.58, 7.95], [1.55, 9.92, 9.79], [1.55, 8.04, 9.76], [3.1, 7.46, 10.64], [3.1, 5.56, 10.64], [3.1, 9.94, 12.44], [3.1, 8.04, 12.44], [1.55, 7.45, 13.33], [1.55, 5.55, 13.33], [1.55, 9.94, 15.12], [1.55, 8.04, 15.12], [0.0, 7.45, 16.02], [0.0, 5.55, 16.02], [3.1, 9.94, 17.81], [3.1, 8.04, 17.81], [1.55, 7.45, 18.7], [1.55, 5.55, 18.7], [1.6, 9.91, 20.46], [1.55, 8.01, 20.49], [3.1, 7.4, 21.35], [3.02, 5.5, 21.49], [0.14, 9.85, 23.08], [0.01, 7.97, 23.11], [1.52, 7.43, 24.08], [1.26, 5.51, 24.36], [3.1, 14.78, 7.31], [3.1, 13.03, 7.12], [1.55, 12.45, 7.88], [1.55, 10.55, 7.95], [1.55, 14.89, 9.79], [1.55, 13.01, 9.76], [3.1, 12.43, 10.64], [3.1, 10.53, 10.64], [3.1, 14.91, 12.44], [3.1, 13.01, 12.44], [1.55, 12.42, 13.33], [1.55, 10.52, 13.33], [1.55, 14.91, 15.12], [1.55, 13.01, 15.12], [0.0, 12.42, 16.02], [0.0, 10.52, 16.02], [3.1, 14.91, 17.81], [3.1, 13.01, 17.81], [1.55, 12.42, 18.7], [1.55, 10.52, 18.7], [1.57, 0.02, 20.48], [1.62, 13.04, 20.47], [0.08, 12.42, 21.3], [0.06, 10.52, 21.34], [0.08, 0.02, 23.15], [0.18, 13.06, 23.06], [1.74, 12.41, 23.88], [1.73, 10.53, 23.96], [2.22, 7.54, 43.28], [2.23, 2.43, 43.04], [2.23, 5.76, 43.16], [2.23, 0.71, 43.27], [0.68, 12.39, 42.12], [0.68, 5.12, 42.48], [0.68, 3.23, 42.45], [0.68, 10.68, 42.25], [2.23, 0.12, 41.55], [2.23, 10.03, 41.55], [2.23, 13.17, 41.52], [2.23, 8.18, 41.48], [0.68, 7.54, 40.62], [0.68, 2.56, 40.6], [0.68, 5.67, 40.62], [0.68, 0.7, 40.62], [2.23, 12.49, 39.69], [2.23, 5.07, 39.75], [2.23, 3.19, 39.75], [2.23, 10.63, 39.7], [0.68, 0.09, 38.85], [0.68, 10.02, 38.84], [0.68, 13.14, 38.84], [0.68, 8.15, 38.83], [2.23, 7.54, 37.96], [2.23, 2.57, 37.96], [2.23, 5.67, 37.96], [2.23, 0.7, 37.96], [0.68, 12.51, 37.06], [0.68, 5.06, 37.08], [0.68, 3.18, 37.08], [0.68, 10.63, 37.06], [2.23, 0.09, 36.18], [2.23, 10.03, 36.18], [2.23, 13.13, 36.18], [2.23, 8.15, 36.18], [0.68, 7.54, 35.3], [0.68, 2.57, 35.3], [0.68, 5.67, 35.3], [0.68, 0.7, 35.3], [2.23, 12.51, 34.4], [2.23, 5.06, 34.42], [2.23, 3.18, 34.42], [2.23, 10.63, 34.4], [0.68, 0.09, 33.52], [0.68, 10.03, 33.52], [0.68, 13.13, 33.52], [0.68, 8.15, 33.52], [2.23, 7.54, 32.64], [2.23, 2.57, 32.64], [2.23, 5.67, 32.64], [2.23, 0.7, 32.64], [0.68, 12.51, 31.74], [0.68, 5.06, 31.75], [0.68, 3.18, 31.76], [0.68, 10.63, 31.74], [2.23, 0.09, 30.86], [2.23, 10.03, 30.86], [2.23, 13.13, 30.86], [2.23, 8.15, 30.86], [0.69, 7.53, 29.99], [0.73, 2.6, 29.93], [0.75, 5.65, 29.93], [0.68, 0.72, 29.98], [2.14, 12.51, 29.12], [2.33, 5.05, 28.98], [2.3, 3.17, 29.0], [2.13, 10.64, 29.1], [0.64, 0.1, 28.23], [0.57, 9.99, 28.24], [0.57, 13.16, 28.27], [0.67, 8.12, 28.25], [2.24, 7.52, 27.32], [2.36, 2.63, 27.16], [2.43, 5.65, 27.13], [2.21, 0.74, 27.29], [0.43, 12.49, 26.55], [0.94, 5.05, 26.17], [0.85, 3.16, 26.21], [0.39, 10.66, 26.51], [1.93, 14.84, 25.7], [1.91, 10.02, 25.66], [1.97, 13.07, 25.7], [1.97, 8.24, 25.72]], "relaxed_positions_A": [[3.1, 4.84, 7.31], [3.1, 3.09, 7.12], [1.55, 2.5, 7.88], [1.55, 0.6, 7.95], [1.55, 4.95, 9.79], [1.55, 3.06, 9.76], [3.1, 2.49, 10.64], [3.1, 0.59, 10.64], [3.1, 4.96, 12.44], [3.1, 3.07, 12.44], [1.55, 2.48, 13.33], [1.55, 0.58, 13.33], [1.55, 4.96, 15.12], [1.55, 3.07, 15.12], [0.0, 2.48, 16.02], [0.0, 0.58, 16.02], [3.1, 4.96, 17.81], [3.1, 3.07, 17.81], [1.55, 2.48, 18.7], [1.55, 0.58, 18.7], [1.48, 4.95, 20.53], [1.48, 3.07, 20.52], [3.02, 2.53, 21.46], [0.02, 0.63, 21.42], [2.86, 4.97, 23.35], [2.87, 3.09, 23.29], [1.3, 2.6, 24.3], [1.62, 0.67, 24.15], [3.1, 9.81, 7.31], [3.1, 8.06, 7.12], [1.55, 7.48, 7.88], [1.55, 5.58, 7.95], [1.55, 9.92, 9.79], [1.55, 8.04, 9.76], [3.1, 7.46, 10.64], [3.1, 5.56, 10.64], [3.1, 9.94, 12.44], [3.1, 8.04, 12.44], [1.55, 7.45, 13.33], [1.55, 5.55, 13.33], [1.55, 9.94, 15.12], [1.55, 8.04, 15.12], [0.0, 7.45, 16.02], [0.0, 5.55, 16.02], [3.1, 9.94, 17.81], [3.1, 8.04, 17.81], [1.55, 7.45, 18.7], [1.55, 5.55, 18.7], [1.6, 9.91, 20.48], [1.55, 8.01, 20.48], [3.09, 7.41, 21.37], [3.02, 5.51, 21.49], [0.14, 9.86, 23.12], [0.0, 7.98, 23.11], [1.5, 7.44, 24.12], [1.26, 5.52, 24.38], [3.1, 14.78, 7.31], [3.1, 13.03, 7.12], [1.55, 12.45, 7.88], [1.55, 10.55, 7.95], [1.55, 14.89, 9.79], [1.55, 13.01, 9.76], [3.1, 12.43, 10.64], [3.1, 10.53, 10.64], [3.1, 14.91, 12.44], [3.1, 13.01, 12.44], [1.55, 12.42, 13.33], [1.55, 10.52, 13.33], [1.55, 14.91, 15.12], [1.55, 13.01, 15.12], [0.0, 12.42, 16.02], [0.0, 10.52, 16.02], [3.1, 14.91, 17.81], [3.1, 13.01, 17.81], [1.55, 12.42, 18.7], [1.55, 10.52, 18.7], [1.57, 0.03, 20.5], [1.62, 13.04, 20.46], [0.08, 12.43, 21.32], [0.06, 10.52, 21.35], [0.08, 0.03, 23.18], [0.18, 13.07, 23.06], [1.74, 12.42, 23.91], [1.72, 10.54, 23.97], [2.17, 7.55, 43.33], [2.18, 2.44, 43.08], [2.18, 5.77, 43.2], [2.18, 0.72, 43.31], [0.63, 12.4, 42.17], [0.63, 5.13, 42.53], [0.63, 3.24, 42.49], [0.63, 10.69, 42.29], [2.18, 0.13, 41.6], [2.18, 10.04, 41.59], [2.18, 13.18, 41.56], [2.18, 8.19, 41.52], [0.63, 7.55, 40.66], [0.63, 2.57, 40.65], [0.63, 5.68, 40.66], [0.63, 0.71, 40.66], [2.18, 12.5, 39.73], [2.18, 5.08, 39.79], [2.18, 3.2, 39.79], [2.18, 10.64, 39.74], [0.63, 0.1, 38.89], [0.63, 10.03, 38.88], [0.63, 13.15, 38.89], [0.63, 8.16, 38.88], [2.18, 7.55, 38.0], [2.18, 2.58, 38.01], [2.18, 5.68, 38.0], [2.18, 0.71, 38.0], [0.63, 12.52, 37.11], [0.63, 5.07, 37.12], [0.63, 3.19, 37.12], [0.63, 10.64, 37.1], [2.18, 0.1, 36.23], [2.18, 10.04, 36.22], [2.18, 13.14, 36.22], [2.18, 8.16, 36.22], [0.63, 7.55, 35.34], [0.63, 2.58, 35.34], [0.63, 5.68, 35.34], [0.63, 0.71, 35.34], [2.18, 12.52, 34.44], [2.18, 5.07, 34.46], [2.18, 3.19, 34.46], [2.18, 10.64, 34.44], [0.63, 0.1, 33.56], [0.63, 10.04, 33.56], [0.63, 13.14, 33.56], [0.63, 8.16, 33.56], [2.18, 7.55, 32.68], [2.18, 2.58, 32.68], [2.18, 5.68, 32.68], [2.18, 0.71, 32.68], [0.63, 12.52, 31.78], [0.63, 5.07, 31.8], [0.63, 3.19, 31.8], [0.63, 10.64, 31.78], [2.18, 0.1, 30.9], [2.18, 10.04, 30.9], [2.18, 13.14, 30.9], [2.18, 8.16, 30.9], [0.64, 7.54, 30.02], [0.68, 2.61, 29.97], [0.7, 5.67, 29.97], [0.63, 0.73, 30.02], [2.11, 12.53, 29.15], [2.28, 5.07, 29.03], [2.25, 3.2, 29.04], [2.1, 10.65, 29.14], [0.58, 0.13, 28.26], [0.54, 10.0, 28.28], [0.54, 13.18, 28.3], [0.63, 8.14, 28.28], [2.21, 7.54, 27.35], [2.3, 2.64, 27.2], [2.39, 5.66, 27.16], [2.14, 0.77, 27.34], [0.42, 12.5, 26.58], [0.9, 5.06, 26.21], [0.8, 3.17, 26.23], [0.39, 10.67, 26.54], [1.87, 14.85, 25.73], [1.91, 10.03, 25.69], [1.96, 13.07, 25.72], [2.01, 8.25, 25.73]], "largest_force_eV_per_A": 0.12}, "notes_on_the_results": {"warnings": ["The slab of SiC carries a field, by which its levels are put 0.23 eV lower at the interface than in its middle. The values are less sure for that.", "Alone, the slab of SiC has states deep in its gap, as a face that isn't fully reconstructed does. Its bare levels, the dipole and the work may therefore be far from a real surface's, and so may the line-up where the crystals hardly bond.", "The joined cell has next to no gap in r²SCAN, so the offsets depend on how the states there are filled."]}, "run_times": ["structure search with the learned potential PET-MAD and D3 (168 atoms): 460 s on 16 vCPUs (Intel Xeon).", "r²SCAN+rVV10 potentials and edges of a bulk crystal in our DFT code, 2 runs (4 to 12 atoms): 4 to 10 s each on 16 vCPUs (AMD EPYC).", "HSE06 band edges of a bulk crystal in our DFT code, 2 runs (4 to 12 atoms): 8 to 13 s each on 16 vCPUs (Intel Xeon).", "r²SCAN+rVV10 relaxation of a slab in our DFT code, 7 runs (84 to 168 atoms): 53 to 577 s each on 16 vCPUs (AMD EPYC, Intel Xeon).", "r²SCAN+rVV10 single point of a slab in our DFT code, 7 runs (84 to 168 atoms): 28 to 105 s each on 16 vCPUs (AMD EPYC, Intel Xeon)."]}